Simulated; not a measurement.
{"formula": "V9S8", "space_group": "P1", "property": "a calculation that gave no result", "of": {"calculation": "a search for hops corrected by DFT", "settings": {"ion": "S", "by": "vacancy", "directions": 1}}, "method": {"name": "a search for hops corrected by DFT, for the crystal as relaxed in r²SCAN", "program": "UPET 0.3.1, and the DFT code"}, "notes": ["The remaining notes are on the crystal's structure and ground state.", "r²SCAN can choose the wrong magnetic order, or give one to a crystal that really has none."], "caution": "The crystal's structure or ground state is in some doubt; see the notes after the results.", "structure": {"cell": {"a": 6.93, "b": 6.479, "c": 6.722, "alpha": 87.77, "beta": 75.42, "gamma": 73.97}, "sites": [["V", "1a", 0, 0, 0], ["V", "1a", 0.0323, 0.6401, 0.2368], ["V", "1a", 0.1411, 0.8185, 0.6022], ["V", "1a", 0.1812, 0.4468, 0.8467], ["V", "1a", 0.368, 0.7227, 0.9215], ["V", "1a", 0.4922, 1.0349, 0.006], ["V", "1a", 0.5357, 0.6429, 0.2444], ["V", "1a", 0.6436, 0.8129, 0.6068], ["V", "1a", 0.8158, 0.7219, 0.9168], ["S", "1a", 0.2119, 0.9256, 0.2532], ["S", "1a", 0.3024, 0.0659, 0.7354], ["S", "1a", 0.3701, 0.4041, 0.1237], ["S", "1a", 0.4626, 0.537, 0.59], ["S", "1a", 0.7017, 0.931, 0.2573], ["S", "1a", 0.7951, 0.0646, 0.7405], ["S", "1a", 0.8755, 0.3964, 0.1113], ["S", "1a", 0.9711, 0.5392, 0.5873]], "relaxed_in": "r²SCAN", "starting_structure": "a guess, made by putting other elements into another crystal's structure, and relaxing or resizing it with learned potentials"}, "ground_state": {"method": "r²SCAN", "program": "dft", "energy_above_hull_meV_per_atom": 137, "magnetic_order": "antiferromagnetic"}, "notes_on_the_results": {"notes": ["No barrier is given for S by vacancies, since DFT didn't settle the saddle in 10 steps from the learned potential's structure. The search ran in the learned potential PET-OMat, in a supercell of 68 atoms that repeats every 9.5 Å, with the crystal's lattice held. The vacancy is made by removing S²⁻, against a uniform background charge. The crystal's gap is too narrow to tell whether the vacancy keeps that charge, or passes some of it to the bands. As the potential relaxes it in this supercell, without DFT, the vacancy is lowest at S6. It is 0.47 eV higher at S2, 0.51 eV higher at S1, 0.56 eV higher at S7 and 0.62 eV higher at S5. Energies are counted from the vacancy's lowest form, and the potential's values, in the same supercell, are in brackets. Those values and all of the potential's other figures below come from structures that the potential relaxed and DFT didn't. The vacancy's hops calculated in r²SCAN are one from S8 to S4, of 3.52 Å along a, with its saddle at 1.91 eV (1.82); one from S6 to S2, of 3.51 Å along a, at 2.61 eV (1.92); one from S2 to S4, of 3.40 Å, at 2.80 eV (1.89). DFT's steps broke off before they had settled the saddle at 1.91 eV, so that energy is only the last step's, and is no result. The potential's own energies, on structures that it relaxed and DFT didn't, give 1.92 eV in this supercell. DFT has no energy for the saddle that limits the path, so none of its figures counts as a value. In the supercell the potential has 1.92 eV for the saddle that limits its own easiest path, and on the same structures, with no atom moved, a second potential, MACE-MPA-0, has 1.59 eV.", "The remaining notes are on the crystal's structure and ground state.", "The crystal's relaxation moved far from the starting structure.", "Calculated moments can open a gap as narrow as this crystal's in one that is really a metal, as r²SCAN's do in TaSe₂, though a real gap may also be wider."]}, "run_times": {"this_calculation": ["The learned potential PET-OMat, relaxations and nudged elastic bands for a vacancy's hops, then single points of the smaller cell in MACE-MPA-0 (67 atoms, at least 41 paths, minima and saddles relaxed again with 271 atoms): 34 min on 16 vCPUs (AMD EPYC).", "The learned potential PET-OMat, finite-difference Hessian to precondition DFT's steps, 4 runs (67 atoms): 41 to 68 s each on 4 vCPUs, summing to 3.5 min.", "r²SCAN single point, 31 runs (67 atoms, 4 k-points, spin-polarised, charged cell): 23 to 65 s each on 16 vCPUs, summing to 17 min.", "Together these used 14 vCPU-hours."]}}